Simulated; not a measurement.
{"formula": "Ba3Sr2Ti5O15", "space_group": "C2/m", "property": "relaxed structure and ground state", "method": {"name": "r²SCAN", "program": "ABINIT 10.8.3", "in_general": "The crystal is relaxed with density functional theory in ABINIT, a plane-wave PAW code, using r²SCAN, a meta-GGA functional, with spin. DFT starts from a learned potential's guess (PET-MAD or PET-OMat) where that lies near the starting structure, and from the starting structure too where the guess goes far. A few collinear magnetic orders are tried wherever a moment survives, and the relaxation keeps the starting symmetry unless such an order lowers it. All this is at 0 K, for perfectly ordered crystals, without zero-point energy, spin–orbit coupling, a Hubbard U or long-range dispersion forces. ABINIT's PAW files are the JTH set, which was made with PBE.", "caveats": ["With this program's PAW files, the formation energies of some oxides, nitrides and fluorides lay 0.04 to 0.07 eV per atom from another program's in tests.", "The real crystal has Ba and Sr at random. This is an ordered model of it, in a supercell of five formula units, which isn't cubic."]}, "values": {"volume_Å3_per_atom": 12.51, "density_g_per_cm3": 5.66, "formation_energy_eV_per_atom": -3.391, "band_gap_eV": 2.16, "least_direct_gap_eV": 2.29, "magnetic_order": "none"}, "structure": {"cell": {"a": 16.828, "b": 5.615, "c": 6.877, "beta": 105.8}, "sites": [["Ba", "2a", 0, 0, 0], ["Ba", "4i", 0.4002, 0, 0.6018], ["Sr", "4i", 0.1997, 0, 0.8008], ["Ti", "2c", 0, 0, 0.5], ["Ti", "4i", 0.2012, 0, 0.2999], ["Ti", "4i", 0.3976, 0, 0.0997], ["O", "2b", 0, 0.5, 0], ["O", "4f", 0.25, 0.25, 0.5], ["O", "4i", 0.1007, 0, 0.3996], ["O", "4i", 0.2993, 0, 0.1988], ["O", "8j", 0.0525, 0.2472, 0.7002], ["O", "8j", 0.1536, 0.2504, 0.0968]], "relaxed_in": "r²SCAN", "starting_structure": "a guess, made by putting Sr on some of the Ba sites of a supercell of BaTiO3", "before_relaxation": {"space_group": "C2/m", "cell": {"a": 16.793, "b": 5.598, "c": 6.856, "beta": 105.79}, "sites": [["Ba", "2a", 0, 0, 0], ["Ba", "4i", 0.4, 0, 0.6], ["Sr", "4i", 0.2, 0, 0.8], ["Ti", "2c", 0, 0, 0.5], ["Ti", "4i", 0.2, 0, 0.3], ["Ti", "4i", 0.4, 0, 0.1], ["O", "2b", 0, 0.5, 0], ["O", "4f", 0.25, 0.25, 0.5], ["O", "4i", 0.1, 0, 0.4], ["O", "4i", 0.3, 0, 0.2], ["O", "8j", 0.05, 0.25, 0.7], ["O", "8j", 0.15, 0.25, 0.1]]}}, "notes_on_the_results": {"notes": ["Relaxed Ba₃Sr₂Ti₅O₁₅: space group C2/m, 25 atoms in the primitive cell, 12.51 Å³ per atom, 5.66 g/cm³", "Neighbours: Ba1 and Ba2 have 12 O at 2.80 to 2.86 Å [BaO₁₂ cuboctahedron]. Sr has 12 O at 2.75 to 2.81 Å [SrO₁₂ cuboctahedron]. Ti1, Ti2 and Ti3 have 6 O at 1.95 to 2.02 Å [TiO₆ octahedron]. O1 has 2 Ti at 2.02 Å (180° apart) and 4 Ba (2 at 2.80 and 2 at 2.81 Å). O2 and O6 have 2 Ti at 1.97 to 1.99 Å (178 to 180° apart), 2 Ba at 2.81 to 2.86 Å and 2 Sr at 2.75 to 2.81 Å. O3 and O5 have 2 Ti at 1.99 to 2.00 Å (178 to 180° apart), 3 Ba at 2.80 to 2.85 Å and 1 Sr at 2.76 to 2.81 Å. O4 has 2 Ti at 1.95 and 1.96 Å (180° apart), 3 Sr (1 at 2.79 and 2 at 2.81 Å) and 1 Ba at 2.83 Å. The shortest Sr–Ti distance is 3.40 Å, Ba–Ti 3.43 Å, Ti–Ti 3.91 Å, Ba–Sr 3.96 Å, Ba–Ba 3.96 Å and Sr–Sr 3.97 Å.", "Formation energy: −3.391 eV per atom, from bcc Ba (space group Im-3m), fcc Sr (space group Fm-3m, ferromagnetic in r²SCAN, unlike the real metal; the moments lower it by about 8 meV per atom), ω-Ti (space group P6/mmm, lower in r²SCAN than its usual form) and O₂ molecules.", "Magnetism: no moments survive from a start with parallel spins.", "Band gap (r²SCAN): 2.16 eV, indirect, from the zone-boundary point k = (1, 0, −0.5) to Γ. The least direct gap is 2.29 eV, at a point near k = (0.1, 0.06, 0.11). Here k is in the reciprocal axes of the conventional cell."]}, "run_times": {"this_calculation": ["The learned potential PET-MAD, first guess at the structure, which DFT may not use (25 atoms): 16 s on 4 vCPUs (AMD EPYC).", "ABINIT, r²SCAN single point, 2 runs (25 atoms): 12 min (16 k-points, spin-polarised, light settings) and 18 min (72 k-points) on 16 vCPUs (Intel Xeon).", "The learned potential PET-OMat, finite-difference Hessian to precondition DFT's relaxation (25 atoms): 10 s on 4 vCPUs (AMD EPYC).", "ABINIT, r²SCAN relaxation (25 atoms, 16 k-points, 2 steps): 11 min on 16 vCPUs (Intel Xeon).", "ABINIT, r²SCAN single point with band energies (25 atoms, 36 k-points, bands at 201 k-points): 33 min on 16 vCPUs (Intel Xeon).", "Together these used 20 vCPU-hours."]}}